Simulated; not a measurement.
{"series": "Adsorption of compounds of Hf on fluorinated bixbyite Y₂O₃(111), with 3.1 bridging F per nm²", "what_changes": "the ligands", "about": "These values are gathered from the members' own records, and the series may have further members that aren't given here. A pair of members is compared in the methods that have both. The methods disagree on it if two put it in opposite orders, each by more than any stated margin, and it's otherwise too close to tell if one is within that margin. Signs are counted likewise. A percentage is null where the mean size is within the margin. Agreement between methods doesn't show that they're right.", "quantities": [{"quantity": "adsorption energy, in eV", "methods_and_checks": ["Plane-wave PAW DFT, with one adsorbate in a periodic slab's cell. A learned potential proposed the poses, r²SCAN+rVV10 relaxed the best, and the other functionals took its lowest structure, which they relaxed again on metals and left as it was elsewhere, so another form may be lower in them. Each value is for the lowest structure found in which the adsorbate stays whole, counted from the clean slab and the free adsorbate, and is negative for binding. A member that reacted in every start, or in effect in its lowest structure, is missing. Reactions weren't searched for and no barrier was calculated, so a member with no remark on a lower product may be only metastable too. Members can also differ in their cell, as each one's coverage shows, and unlike surfaces in their slab's thickness and in how fully they're ended."], "members": [{"member": "HfCl4", "note": "0.5 per nm²; Hf bonded to the surface's O at 2.04 Å, with 1 Hf–Cl bond much stretched; its class is unchecked against measurements; its own record has a doubt", "r²SCAN+rVV10": -3.21, "rev-vdW-DF2": -2.62, "RPBE-D3": -2.17, "HSE06-D3": -3.42, "ωB97M-V": -3.37}, {"member": "HfCp(NMe2)3", "note": "0.5 per nm²; Hf bonded to the surface's O at 2.13 Å; its class is unchecked against measurements", "r²SCAN+rVV10": -1.96, "rev-vdW-DF2": -1.42, "RPBE-D3": -1.38, "HSE06-D3": -2.22, "ωB97M-V": -2.13}, {"member": "Hf(NEtMe)4", "note": "0.5 per nm²; Hf bonded to the surface's O at 2.14 Å; its class is unchecked against measurements", "r²SCAN+rVV10": -2.38, "rev-vdW-DF2": -1.82, "RPBE-D3": -1.79, "HSE06-D3": -2.64, "ωB97M-V": -2.56}], "agreement": {"margin": 0.05, "all methods": {"on_each_member's_sign": {"agree": 3, "disagree": 0}, "on_each_pair's_order": {"agree": 3, "disagree": 0}}, "rev-vdW-DF2 against r²SCAN+rVV10": {"on_each_member's_sign": {"agree": 3, "disagree": 0}, "on_each_pair's_order": {"agree": 3, "disagree": 0}, "mean_difference": 0.563, "mean_absolute_difference_as_percent_of_the_mean_size": 22.4, "mean_absolute_difference_in_changes_between_members_as_percent_of_their_mean_size": 4.0}, "RPBE-D3 against r²SCAN+rVV10": {"on_each_member's_sign": {"agree": 3, "disagree": 0}, "on_each_pair's_order": {"agree": 3, "disagree": 0}, "mean_difference": 0.737, "mean_absolute_difference_as_percent_of_the_mean_size": 29.3, "mean_absolute_difference_in_changes_between_members_as_percent_of_their_mean_size": 36.8}, "HSE06-D3 against r²SCAN+rVV10": {"on_each_member's_sign": {"agree": 3, "disagree": 0}, "on_each_pair's_order": {"agree": 3, "disagree": 0}, "mean_difference": -0.243, "mean_absolute_difference_as_percent_of_the_mean_size": 9.7, "mean_absolute_difference_in_changes_between_members_as_percent_of_their_mean_size": 4.0}, "ωB97M-V against r²SCAN+rVV10": {"on_each_member's_sign": {"agree": 3, "disagree": 0}, "on_each_pair's_order": {"agree": 3, "disagree": 0}, "mean_difference": -0.17, "mean_absolute_difference_as_percent_of_the_mean_size": 6.8, "mean_absolute_difference_in_changes_between_members_as_percent_of_their_mean_size": 1.6}}}]}